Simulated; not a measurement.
{"material": "P6₃/mmc Cr₂AlC(0001) on Fddd Sc₂S₃(001)", "family": "metals on semiconductors and insulators", "design": {"substrate": "Sc2S3", "film": "Cr2AlC", "fit": 1}, "method": "One abrupt interface between two stoichiometric slabs in vacuum, at 0 K, with the film strained to the substrate. Indices are on the axes of each space group's standard setting. Each crystal was relaxed beforehand in r²SCAN+rVV10 in VASP. The learned potential PET-MAD ranked its faces and endings, and with D3 chose the arrangement, and but for magnetic metals and some other magnets set the film's thinning and inner displacements and each slab's far face, which DFT holds as they are. r²SCAN+rVV10 in our DFT code (PAW, 480 eV, dipole correction) relaxed up to 6 Å on each side of the interface, and the same atoms of each slab alone, for up to three pairs of endings. The values are those of the pair with the highest work of separation less the cost of its two cuts, which is the potential's less what the bare slabs gain in DFT. Band edges are those of the unstrained bulk crystals in HSE06, plus any spin–orbit shift from r²SCAN in VASP, lined up by the atoms' potentials in each slab's middle, and followed to the interface along any field there.", "check_against_measurements": {"summary": "The barriers were compared with published measurements on 249 pairs, whatever face was measured and with a pair's two barriers related by its measured gap, and were 0.45 eV off for electrons and 0.53 for holes (root mean square), with the largest misses on wide gaps. Their differences between two substrates under one metal beat predicting none, though for electrons only narrowly without the gaps of over 5 eV, but those between two metals on one substrate didn't: they were 0.44 eV off against 0.38, though 70% of those measured at 0.2 eV or more had the right sign. The works were compared with those of 62 pairs, mostly from liquid drops on ceramics or glass and then raised by 28% (the median by which the solid metals' calculated surface energies exceed their liquids' measured surface tensions), and were 0.76 J/m² too high on average, most of all on nitrides, SiC and diamond, and their differences were worse than predicting none (1.04 against 0.54 J/m²). The dipole is unchecked. Where two metals' barriers were calculated to differ by 0.65 eV or more, the measured difference was typically a third of that, so a ranking of metals is the calculation's, and may not hold in real contacts. The 25 electron barriers that were calculated at 0.6 eV or less, with 1.5 eV or more for holes, were 0.5 eV too low on average. About a fifth of the library was added after this comparison: most of its magnets, ordered alloys and semimetals, every crystal of over 24 atoms, and those with Pr, Nd or a noble gas. Eleven electron barriers with those metals, seven of them Cr's, were then 0.77 eV off, or 0.43 without Cr on BN, which was 2.2 eV too low. Three more were stopped unfinished.", "properties": {"electron barrier": {"bar": "missed, with an error in a change of substrate of 0.63 eV, against a bar of 0.40 and 1.31 for predicting no change", "least_change_taken_as_resolved": "0.65 eV"}, "hole barrier": {"bar": "missed, with an error in a change of substrate of 0.80 eV, against a bar of 0.40 and 1.71 for predicting no change", "least_change_taken_as_resolved": "0.8 eV"}}, "failed": {"a barrier's change between two metals on one substrate": "an error of 0.44 eV, against a bar of 0.40 and 0.38 for predicting no change", "work of separation": "an error in a change of 1.04 J/m², against a bar of 0.45 and 0.54 for predicting no change"}}, "known_limit": "Against measurements of liquid metals on crystals with a gap, this method's works of separation did worse than predicting no change. They are those of ideal, clean faces, and can be many times the measured ones, above all on diamond, SiC and nitrides. Our DFT code often warns that a k-mesh, which is shifted off Γ, lacks the crystal's symmetry. For 107 bulk crystals with that warning, the HSE06 gaps were within 0.1 eV of VASP's. Its effect on the slabs is untested.", "warnings": ["Cr₂AlC is taken to have no magnetic order, and so has no spin here, whether or not r²SCAN would give it a moment.", "Nothing tests how far the two crystals would react in time, or whether this interface could be grown. Other faces, endings or oxygen contents can give very different values."], "caution": "Some of these results are doubtful; see the notes after them.", "substrate": {"formula": "Sc2S3", "space_group": "Fddd", "lattice_lengths_A": [7.385, 10.382, 22.053], "face": "(001)", "cells_in_the_ending": 1, "outer_planes_before_relaxing": "ScS₂, Sc₂S₂ at 1.8 Å", "on_the_relaxed_bare_face": "each element's outermost atom lies at a depth of 0.0 Å for S and 0.3 Å for Sc", "hse06_gap_eV": 1.93, "r2scan_rvv10_gap_without_spin_orbit_coupling_eV": 1.31, "spin_orbit_coupling_included": false, "bare_ionisation_energy_eV": 6.01, "bare_electron_affinity_eV": 4.08}, "film": {"formula": "Cr2AlC", "space_group": "P6_3/mmc", "lattice_lengths_A": [2.824, 2.824, 12.603], "face": "(0001)", "cells_in_the_ending": 1, "outer_planes_before_relaxing": "Cr, C at 1.1 Å, Cr at 2.1 Å", "on_the_relaxed_bare_face": "each element's outermost atom lies at a depth of 0.0 Å for Cr, 1.0 Å for C and 4.2 Å for Al", "note": "The lattice lengths are the unstrained crystal's, and the bare levels the strained film's.", "bare_work_function_eV": 4.7}, "fit": "11 cells of Cr₂AlC(0001) on 2 of Sc₂S₃(001), with [5-4-10] along [100], in 76.7 Å² and 168 atoms; the film is strained by +3.6% and −2.6% in the plane and −0.5% along its normal", "values": {"electron_barrier_eV": 0.2, "hole_barrier_eV": 1.73, "work_of_separation_J_per_m2": 2.05, "shortest_distance_across_A": 2.3, "interface_dipole_eV": 0.42}, "standard_errors": {"electron_barrier_eV": 0.2, "hole_barrier_eV": 0.2, "interface_dipole_eV": 0.2}, "definitions": {"electron_barrier_eV": "The substrate's conduction edge less the Fermi level.", "hole_barrier_eV": "The Fermi level less the substrate's valence edge.", "work_of_separation_J_per_m2": "The energy to part the interface into two relaxed slabs, with the film still strained.", "shortest_distance_across_A": "The shortest distance between an atom of the substrate and one of the film.", "interface_dipole_eV": "How far joining raises the film's levels against the substrate's, from where a common vacuum level puts them.", "standard_errors": "Rough allowances for tied endings, a field in a slab, charge in r²SCAN's bands or a semimetal's gap on the k-mesh. They aren't statistical, and leave out the method's own error."}, "search": ["the learned potential PET-MAD, with D3's dispersion, relaxed 32 placings of 2 pairs of endings, and has a work of separation of 2.00 J/m² for this one", "Sc₂S₃ ends, before relaxing and in one cell of its face, in ScS₂, Sc₂S₂ at 1.8 Å", "Cr₂AlC ends, before relaxing and in one cell of its face, in Cr, C at 1.1 Å, Cr at 2.1 Å"], "other_endings": ["in the same DFT with Cr₂AlC ending in Al, Cr at 2.1 Å, which ranks 0.98 J/m² behind: electron barrier 0.22 eV, hole barrier 1.71 eV, dipole +0.26 eV and work of separation 1.02 J/m², with a bare work function of 4.56 eV for Cr₂AlC and Al–S nearest across (its joined cell's furthest atom, of Sc, moved 0.23 Å; less sure, for charge in r²SCAN's own bands)"], "bonding": "shortest distance across 2.30 Å (Cr–S, the film's atom first); contacts within 1.17 times their covalent radii and 0.7 Å of both atoms' shortest: Cr–S 11.7 per nm² at 2.30–2.53 Å, Cr–Sc 6.5 per nm² at 2.57–3.21 Å", "structure": {"cell_A": [[-4.281, 6.018, 0.0], [-8.46, -6.018, 0.0], [0.0, 0.0, 46.08]], "symbols": "Sc S S Sc S S Sc S S Sc Sc S S Sc S S Sc S S Sc Sc S S Sc S S Sc S S Sc Sc S S Sc S S Sc S S Sc Sc S S Sc S S Sc S S Sc Sc S S Sc S S Sc S S Sc Sc S S Sc S S Sc S S Sc Sc S S Sc S S Sc S S Sc Al Cr C Cr Al Cr C Cr Al Cr C Cr Al Cr C Cr Al Cr C Cr Al Cr C Cr Al Cr C Cr Al Cr C Cr Al Cr C Cr Al Cr C Cr Al Cr C Cr Al Cr C Cr Al Cr C Cr Al Cr C Cr Al Cr C Cr Al Cr C Cr Al Cr C Cr Al Cr C Cr Al Cr C Cr Al Cr C Cr Al Cr C Cr Al Cr C Cr", "substrate_atoms": 80, "positions_from_the_learned_potential_A": [[-10.6, -3.0, 6.91], [-8.63, -1.59, 6.65], [-4.11, 1.59, 6.65], [-7.42, -3.01, 8.39], [-1.09, 1.5, 8.52], [-11.66, -1.5, 8.52], [-9.56, 0.0, 8.42], [-4.24, 1.57, 10.25], [-8.5, -1.57, 10.25], [-2.14, 3.01, 10.37], [-7.42, -3.01, 12.13], [-3.21, 4.45, 12.19], [-9.53, -4.45, 12.19], [-0.0, 0.0, 13.92], [-8.45, -1.55, 13.97], [-4.29, 1.55, 13.97], [-2.14, 3.01, 14.03], [-9.47, -4.54, 15.76], [-3.27, 4.54, 15.76], [-7.42, -3.01, 15.82], [-0.0, 0.0, 17.64], [-4.32, 1.53, 17.7], [-8.42, -1.53, 17.7], [-3.19, 0.0, 19.43], [-3.24, 4.56, 19.49], [-1.04, 1.46, 19.49], [-5.33, 3.01, 19.54], [-8.49, -1.44, 21.27], [-4.26, 1.44, 21.27], [-4.28, 6.02, 21.33], [-3.2, -0.01, 23.1], [-1.05, 1.39, 23.23], [-11.64, -1.48, 23.21], [-10.51, -3.03, 24.87], [-4.19, 1.54, 24.93], [-8.45, -1.51, 24.86], [-4.27, 5.94, 24.99], [-3.12, 4.22, 27.0], [-9.28, -4.42, 26.81], [-9.68, -0.18, 26.52], [-4.23, -3.0, 6.91], [-2.26, -1.59, 6.65], [-10.48, 1.59, 6.65], [-5.33, 3.01, 8.39], [-7.46, 1.5, 8.52], [-5.29, -1.5, 8.52], [-3.19, 0.0, 8.42], [-6.33, -4.45, 10.25], [-6.41, 4.45, 10.25], [-4.23, -3.01, 10.37], [-5.33, 3.01, 12.13], [-5.3, -1.57, 12.19], [-7.44, 1.57, 12.19], [-6.37, 0.0, 13.92], [-6.36, 4.47, 13.97], [-6.38, -4.47, 13.97], [-8.51, 3.01, 14.03], [-7.38, 1.48, 15.76], [-5.36, -1.48, 15.76], [-5.33, 3.01, 15.82], [-6.37, 0.0, 17.64], [-6.41, -4.49, 17.7], [-6.33, 4.49, 17.7], [-9.56, 0.0, 19.43], [-5.33, -1.46, 19.49], [-7.41, 1.46, 19.49], [-7.42, -3.01, 19.54], [-2.12, -1.44, 21.27], [-10.63, 1.44, 21.27], [-6.37, 0.0, 21.33], [-9.55, 0.02, 23.08], [-7.47, 1.52, 23.27], [-5.35, -1.38, 23.32], [-4.32, -2.98, 24.98], [-10.65, 1.47, 24.93], [-2.15, -1.53, 24.99], [-6.41, 0.13, 25.1], [-5.31, -1.18, 27.05], [-7.86, 1.53, 26.96], [-3.02, 0.14, 26.61], [-2.97, 4.15, 39.43], [-9.75, -2.04, 37.27], [-2.32, 2.71, 36.22], [-2.99, 4.17, 35.14], [-9.78, -2.01, 33.04], [-11.43, -1.82, 30.95], [-2.35, 2.71, 29.87], [-9.86, -2.02, 28.76], [-11.06, 0.87, 39.43], [-9.38, 0.69, 37.27], [-10.41, -0.58, 36.22], [-11.08, 0.89, 35.14], [-9.42, 0.71, 33.04], [-11.05, 0.91, 30.9], [-10.38, -0.55, 29.83], [-9.23, 0.77, 28.87], [-9.11, -3.51, 39.43], [-7.43, -3.68, 37.27], [-8.46, -4.95, 36.22], [-9.12, -3.49, 35.14], [-7.47, -3.66, 33.04], [-9.13, -3.45, 30.92], [-8.45, -4.95, 29.9], [-7.57, -3.73, 28.74], [-8.36, 1.96, 39.43], [-6.68, 1.79, 37.27], [-7.72, 0.52, 36.22], [-8.38, 1.98, 35.14], [-6.73, 1.82, 33.06], [-8.41, 1.98, 30.97], [-7.65, 0.49, 29.93], [-6.69, 1.81, 28.88], [-6.41, -2.41, 39.43], [-4.73, -2.59, 37.27], [-5.76, -3.86, 36.22], [-6.42, -2.39, 35.14], [-4.79, -2.57, 33.06], [-6.48, -2.43, 30.9], [-5.82, -3.82, 29.76], [-4.68, -2.54, 28.83], [-8.74, -0.77, 39.43], [-7.05, -0.95, 37.27], [-8.09, -2.22, 36.22], [-8.75, -0.75, 35.14], [-7.1, -0.93, 33.04], [-8.74, -0.78, 30.9], [-8.12, -2.22, 29.74], [-6.93, -0.94, 28.81], [-5.67, 3.06, 39.43], [-3.99, 2.88, 37.27], [-5.02, 1.61, 36.22], [-5.68, 3.08, 35.14], [-4.02, 2.92, 33.06], [-5.66, 3.06, 30.98], [-5.0, 1.62, 29.85], [-3.96, 2.96, 28.82], [-3.71, -1.32, 39.43], [-6.31, 4.52, 37.27], [-7.35, 3.25, 36.22], [-3.73, -1.3, 35.14], [-2.06, -1.47, 33.07], [-3.73, -1.31, 31.01], [-7.35, 3.24, 29.94], [-6.33, 4.53, 28.95], [-6.04, 0.32, 39.43], [-4.36, 0.15, 37.27], [-5.39, -1.12, 36.22], [-6.05, 0.34, 35.14], [-4.39, 0.18, 33.06], [-6.03, 0.36, 30.98], [-5.39, -1.16, 29.99], [-4.39, 0.08, 28.89], [-1.02, -0.22, 39.43], [-12.08, -0.4, 37.27], [-4.65, 4.35, 36.22], [-1.03, -0.2, 35.14], [-12.1, -0.37, 33.05], [-1.01, -0.19, 30.99], [-4.65, 4.36, 29.92], [-12.08, -0.43, 28.83], [-3.34, 1.42, 39.43], [-1.66, 1.24, 37.27], [-2.69, -0.03, 36.22], [-3.36, 1.44, 35.14], [-1.7, 1.28, 33.05], [-3.38, 1.45, 30.95], [-2.71, -0.04, 29.95], [-1.67, 1.21, 28.89]], "relaxed_positions_A": [[-10.6, -3.0, 6.91], [-8.63, -1.59, 6.65], [-4.11, 1.59, 6.65], [-7.42, -3.01, 8.39], [-1.09, 1.5, 8.52], [-11.66, -1.5, 8.52], [-9.56, 0.0, 8.42], [-4.24, 1.57, 10.25], [-8.5, -1.57, 10.25], [-2.14, 3.01, 10.37], [-7.42, -3.01, 12.13], [-3.21, 4.45, 12.19], [-9.53, -4.45, 12.19], [0.0, 0.0, 13.92], [-8.45, -1.55, 13.97], [-4.29, 1.55, 13.97], [-2.14, 3.01, 14.03], [-9.47, -4.54, 15.76], [-3.27, 4.54, 15.76], [-7.42, -3.01, 15.82], [0.0, 0.0, 17.64], [-4.32, 1.53, 17.7], [-8.42, -1.53, 17.7], [-3.19, 0.0, 19.43], [-3.24, 4.56, 19.49], [-1.04, 1.46, 19.49], [-5.33, 3.01, 19.54], [-8.49, -1.44, 21.27], [-4.26, 1.44, 21.27], [-4.28, 6.02, 21.33], [-3.21, -0.03, 23.12], [-1.06, 1.35, 23.22], [-11.68, -1.43, 23.2], [-10.53, -3.02, 24.79], [-4.29, 1.62, 24.78], [-8.46, -1.51, 24.83], [-4.32, 5.91, 25.09], [-3.1, 4.18, 26.99], [-9.44, -4.38, 26.68], [-9.68, -0.2, 26.54], [-4.23, -3.0, 6.91], [-2.26, -1.59, 6.65], [-10.48, 1.59, 6.65], [-5.33, 3.01, 8.39], [-7.46, 1.5, 8.52], [-5.29, -1.5, 8.52], [-3.19, 0.0, 8.42], [-6.33, -4.45, 10.25], [-6.41, 4.45, 10.25], [-4.23, -3.01, 10.37], [-5.33, 3.01, 12.13], [-5.3, -1.57, 12.19], [-7.44, 1.57, 12.19], [-6.37, 0.0, 13.92], [-6.36, 4.47, 13.97], [-6.38, -4.47, 13.97], [-8.51, 3.01, 14.03], [-7.38, 1.48, 15.76], [-5.36, -1.48, 15.76], [-5.33, 3.01, 15.82], [-6.37, 0.0, 17.64], [-6.41, -4.49, 17.7], [-6.33, 4.49, 17.7], [-9.56, 0.0, 19.43], [-5.33, -1.46, 19.49], [-7.41, 1.46, 19.49], [-7.42, -3.01, 19.54], [-2.12, -1.44, 21.27], [-10.63, 1.44, 21.27], [-6.37, 0.0, 21.33], [-9.57, 0.03, 23.1], [-7.51, 1.54, 23.27], [-5.37, -1.4, 23.3], [-4.37, -2.97, 25.04], [-10.68, 1.46, 24.96], [-2.24, -1.48, 25.16], [-6.44, 0.13, 25.08], [-5.3, -1.17, 27.05], [-7.85, 1.51, 26.96], [-3.18, 0.38, 26.58], [-2.91, 4.14, 39.39], [-9.69, -2.05, 37.23], [-2.26, 2.69, 36.18], [-2.92, 4.16, 35.1], [-9.73, -2.02, 33.03], [-11.38, -1.86, 30.97], [-2.28, 2.69, 29.88], [-9.81, -2.02, 28.8], [-11.0, 0.86, 39.39], [-9.32, 0.68, 37.23], [-10.35, -0.59, 36.18], [-11.01, 0.88, 35.1], [-9.38, 0.71, 33.02], [-10.99, 0.88, 30.93], [-10.33, -0.57, 29.86], [-9.21, 0.76, 28.88], [-9.04, -3.52, 39.39], [-7.36, -3.7, 37.23], [-8.39, -4.96, 36.18], [-9.06, -3.5, 35.1], [-7.42, -3.67, 33.03], [-9.05, -3.49, 30.92], [-8.38, -4.97, 29.84], [-7.41, -3.71, 28.81], [-8.3, 1.95, 39.39], [-6.62, 1.78, 37.23], [-7.65, 0.51, 36.18], [-8.31, 1.97, 35.1], [-6.67, 1.82, 33.04], [-8.3, 1.97, 30.99], [-7.61, 0.49, 29.93], [-6.65, 1.78, 28.9], [-6.34, -2.42, 39.39], [-4.66, -2.6, 37.23], [-5.7, -3.87, 36.18], [-6.36, -2.41, 35.1], [-4.74, -2.57, 33.03], [-6.42, -2.44, 30.95], [-5.74, -3.85, 29.84], [-4.68, -2.57, 28.88], [-8.67, -0.78, 39.39], [-6.99, -0.96, 37.23], [-8.02, -2.23, 36.18], [-8.68, -0.76, 35.1], [-7.05, -0.93, 33.03], [-8.68, -0.78, 30.92], [-8.07, -2.22, 29.77], [-6.92, -0.97, 28.86], [-5.6, 3.05, 39.39], [-3.92, 2.87, 37.23], [-4.96, 1.6, 36.18], [-5.62, 3.07, 35.1], [-3.97, 2.9, 33.03], [-5.59, 3.05, 30.95], [-4.95, 1.61, 29.82], [-3.88, 2.94, 28.83], [-3.65, -1.33, 39.39], [-6.25, 4.51, 37.23], [-7.28, 3.24, 36.18], [-3.66, -1.31, 35.1], [-2.0, -1.47, 33.04], [-3.64, -1.32, 30.99], [-7.29, 3.24, 29.9], [-6.27, 4.52, 28.89], [-5.97, 0.31, 39.39], [-4.29, 0.13, 37.23], [-5.33, -1.13, 36.18], [-5.99, 0.33, 35.1], [-4.34, 0.18, 33.04], [-5.97, 0.34, 30.99], [-5.33, -1.17, 30.0], [-4.35, 0.06, 28.88], [-0.95, -0.24, 39.39], [-12.01, -0.41, 37.23], [-4.58, 4.34, 36.18], [-0.97, -0.22, 35.1], [-12.06, -0.37, 33.03], [-0.95, -0.21, 30.95], [-4.58, 4.34, 29.91], [-11.98, -0.46, 28.84], [-3.28, 1.41, 39.39], [-1.6, 1.23, 37.23], [-2.63, -0.04, 36.18], [-3.29, 1.42, 35.1], [-1.65, 1.27, 33.02], [-3.3, 1.43, 30.94], [-2.65, -0.04, 29.89], [-1.59, 1.21, 28.86]], "largest_force_eV_per_A": 0.058}, "notes_on_the_results": {"warnings": ["The Fermi level has reached r²SCAN's own conduction band, whose carriers hold it back, so the barriers are less sure. The edges are read just behind the relaxed atoms."]}, "run_times": ["structure search with the learned potential PET-MAD and D3 (168 atoms): 235 s on 16 vCPUs (AMD EPYC).", "r²SCAN+rVV10 potentials and edges of a bulk crystal in our DFT code (20 atoms): 6 s on 16 vCPUs (AMD EPYC).", "HSE06 band edges of a bulk crystal in our DFT code (20 atoms): 10 s on 60 vCPUs (AMD EPYC).", "r²SCAN+rVV10 relaxation of a slab in our DFT code, 5 runs (80 to 168 atoms): 18 to 503 s each on 16 vCPUs (AMD EPYC).", "r²SCAN+rVV10 single point of a slab in our DFT code, 5 runs (80 to 168 atoms): 30 to 490 s each on 16 vCPUs (AMD EPYC, Intel Xeon)."]}